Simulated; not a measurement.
{"formula": "Zr2MnSi2", "space_group": "C2/m", "property": "orbital make-up of the electronic states", "method": {"name": "r²SCAN, with Löwdin's projections of the states", "program": "our DFT code", "known_error": "In our tests on 61 crystals, our DFT code and VASP agreed within 0.05 eV on a centre and 1 point on a share nine times in ten, but another choice of orbitals often changes a share by 10 to 60% of itself, and typically moves a centre by 0.1 eV, or by 0.3 for an early metal's d and 0.7 for a metal's p."}, "notes": ["Our DFT code projects the states on free atoms' orbitals, made orthogonal by Löwdin's method, and our own script averages over energy, so counts and shares are approximate.", "A shell's centre is the mean energy of the middle 80% of its filled states, over all its element's atoms, and its marks are the means around their 10% and 90% points. Its count includes its share of the bonds, so a formally empty shell has one too.", "Energies are from the Fermi level, and states are counted down to −12 eV, or −17 for Zr 4d and Si 3p. A shell may have gaps between its marks, so its centre is a mean and needn't be a level. Weight in a distant band can pull a mark far out, and the centre too.", "Densities of states are of both spins, and are converged to about 5%, except beside narrow peaks and in dips. Those at the Fermi level are averaged over about 0.1 eV, so beside a steep edge they take in its tail.", "The rest of the states lies in shells that aren't named, such as most elements' outer s, or in no orbital, as between the atoms. Most metals' empty p shells aren't projected on, so their neighbours' counts and shares take in part of that weight.", "The remaining notes are on the crystal's structure and ground state.", "r²SCAN can give a metal moments that are too large, or that the real one lacks, and can choose the wrong order."], "structure": {"cell": {"a": 10.364, "b": 3.857, "c": 9.598, "beta": 118.75}, "sites": [["Zr", "4i", 0.0073, 0, 0.177], ["Zr", "4i", 0.1925, 0, 0.6063], ["Mn", "4i", 0.2791, 0, 0.1278], ["Si", "4i", 0.3683, 0, 0.9331], ["Si", "4i", 0.4827, 0, 0.6158]], "relaxed_in": "r²SCAN", "starting_structure": "a guess, made by putting other elements into another crystal's structure, and relaxing or resizing it with learned potentials"}, "values": {"filled_shells": {"Zr 4d": {"electrons_per_atom": 3.2, "centre_eV": -2.2, "lower_mark_eV": -6.1, "upper_mark_eV": -0.5}, "Mn 3d": {"electrons_per_atom": 5.8, "centre_eV": -2.57, "lower_mark_eV": -4.4, "upper_mark_eV": -0.8}, "Si 3p": {"electrons_per_atom": 3.1, "centre_eV": -3.48, "lower_mark_eV": -6.3, "upper_mark_eV": -1.5}}, "states_at_the_fermi_level_per_eV_per_atom": 0.39, "mean_states_per_eV_per_atom_in_ranges_from_the_fermi_level": {"−1.5 to 0 eV": 0.66, "−0.3 to 0 eV": 0.36, "0 to 0.3 eV": 0.59, "0 to 1.5 eV": 0.58}, "shares_at_the_fermi_level_percent": {"Zr 4d": 53, "Mn 3d": 31, "Si 3p": 9, "the rest": 7}, "states_at_the_fermi_level_per_eV_per_atom_of_its_element": {"Zr 4d": 0.52, "Mn 3d": 0.6, "Si 3p": 0.086}}, "ground_state": {"method": "r²SCAN", "program": "our DFT code", "energy_above_hull_meV_per_atom": 45, "magnetic_order": "antiferromagnetic"}, "notes_on_the_results": {"notes": ["Within 1.5 eV of the Fermi level the density of states, per eV and atom and averaged over about 0.1 eV, is highest (0.92) at −0.85 eV. Within 1.5 eV of the Fermi level it is lowest (0.35) at −0.10 eV."]}, "run_times": {"this_property": ["Our DFT code, r²SCAN single point with density of states (20 atoms, 144 k-points, 1,088-point k-mesh for the density of states, spin-polarised): 3.1 min on 16 vCPUs (AMD EPYC)."]}}